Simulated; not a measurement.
{"reaction": "HfCpCl3 + C6H5OH → Hf(OC6H5)CpCl2 + HCl", "site": "C6H5OH stands for a phenolic hydroxyl. The surface is an oxidised carbon mask, or a resist.", "what": "Exchange. It breaks Hf–Cl and H–O, and makes Hf–O and H–Cl.", "abbreviations": {"Cp": "cyclopentadienyl, C5H5"}, "about": "In area-selective deposition, unwanted growth often starts at a few sites or flaws of the surface that should stay bare. This is one first reaction at such a site, of a precursor, a fragment of one, an inhibitor, a co-reactant or a by-product. The second reactant is a small molecule that stands for one site of a surface, and its other groups only cap the bonds that would go on into the solid. It's free in the gas, so it lacks the solid's stiffness, crowding and neighbouring sites, and a cap that bends round and binds can set a value or a trend. Each molecule is taken as a monomer, though some dimerise, as many of Al's do. The entropies and rates are those of two free molecules, so they don't give a chance of sticking to a surface. The reaction was listed by rule, so the same pair may react faster in another way, and its molecules may never have been made. A complex may be held by a cap, and needn't be the lowest. Formulas show which atoms were joined at the start, and no multiple bonds.", "method": {"program": "PySCF 2.15.1, in Gaussian basis sets with density fitting. Elements beyond Kr have scalar-relativistic core potentials, and lighter ones no relativity.", "search": "The learned potential OrbMol-v2 searched each molecule's shapes, conformers and spins. It sought the path from random guesses with the bonds half made, and by drawing the free molecules together, and followed each saddle down on both sides. Isomers of one complex are taken to interconvert freely.", "structures": "The lowest few forms of each molecule and the lowest path's saddles were relaxed in ωB97X-D3(BJ), in def2-TZVP with def2-SVP on C and H. So were that path's intermediates, and the reactants' complex and the deepest one where the potential binds them by over 34 kJ/mol, in one whole spin. That functional also gave the harmonic vibrations (by finite differences), the dipoles, the Mayer bond orders and the Hirshfeld charges, whose free atoms are spherical, spin-restricted Hartree–Fock ones.", "energies": "Single points on those structures in def2-TZVPD, with no counterpoise correction. ωB97M-V is the main method, and each molecule has the spin that is lowest in it. Open shells are unrestricted, and so is a singlet saddle, pair's complex or molecule with a partly filled d shell, where ωB97X-D3(BJ) finds that lower. Those states were tested for stability only in that functional, from which the others start. The d⁰ molecules of Cr, Ru and Os were tested too, unless a doubt says otherwise, but are taken as open shells only where all four functionals prefer that by 8 kJ/mol or more, since exact exchange favours it. Other singlet molecules are restricted and untested. r²SCAN has no exact exchange, and usually puts barriers too low. Spin–orbit coupling is left out, but for the levels of free O, OH and halogen atoms, which are from separate first-order PBE0 runs in our DFT code.", "thermal_terms": "Ideal gases at 1 bar, of rigid rotors with unscaled harmonic vibrations, each in one conformer. The entropy of modes under about 100 cm⁻¹ is damped by Grimme's formula. All the methods share these terms.", "rates": "Transition-state theory from the free reactants over each saddle, with Eckart's tunnelling. That is in series with their meeting, as hard spheres 5 Å across, and with the products' parting, by detailed balance with such a meeting (or for a single product, with its falling apart at kT/h). They're forward rates, in the limit of high pressure, with any complex in a steady state. An error of 10 kJ/mol changes one eightfold at 300 °C. The shared entropies' error can be tenfold too, and isn't in the spread."}, "known_errors": ["Against measurements on small molecules, ωB97M-V missed three of our five marks. Its reaction enthalpies are off by 7 kJ/mol on average (8%) in 27 cases with no transition metal, which passed, and by 20 (24%) in 14 with one, which missed. Its 16 rates of abstraction are off threefold on average, which passed. Its 12 other rates are off twentyfold, and their changes between like cases by 106%, which missed. The worst are its only two of transition metals: Ti(NMe2)4 with NH3 is ten million times too slow, for no known reason, and Fe(CO)4 with H2, which changes spin, 20,000 times too fast. Its 20 activation energies are off by 7 kJ/mol (42%), which missed. In that order CCSD(T), which lacks that Ti case, is off by 6%, 16%, elevenfold, eightfold and 21%. Four more cases have no calculated rate. Nearly all the rates are of silanes and germanes, and none is of Mo, W, Ru, Rh or Ir, nor of an exchange between centres, a silylation, an addition to an oxo or a transfer of O.", "In 47 random cases with a rate, most of them small, a separate search from other random starts gave one over ten times higher in 1 (2%), by 300,000 times, and over ten times lower in 2.", "DFT refines only the potential's lowest saddle for a stage, unless that fails. ", "No site's model was checked against a measurement on a surface. So a small difference between two sites may be chance."], "molecules": {"HfCpCl3": {"spin": "singlet", "reacting_bonds": ["Hf–Cl 2.35 Å, order 1.10"], "charges_e": ["Hf +0.56"], "dipole_D": 4.32, "symmetry_number": 1}, "C6H5OH": {"spin": "singlet", "reacting_bonds": ["H–O 0.96 Å, order 0.96"], "dipole_D": 1.35, "symmetry_number": 1}, "Hf(OC6H5)CpCl2": {"spin": "singlet", "reacting_bonds": ["Hf–O 1.93 Å, order 1.05"], "charges_e": ["Hf +0.62"], "dipole_D": 4.39, "symmetry_number": 1}, "HCl": {"spin": "singlet", "reacting_bonds": ["H–Cl 1.28 Å, order 0.99"], "dipole_D": 1.26, "symmetry_number": 1}}, "reaction_enthalpy_at_298_K_kJ_mol": {"ωB97M-V": 7.9, "PW6B95-D3(BJ)": 10.6, "PBE0-D3(BJ)": 12.8, "r²SCAN-D4": 9.8, "range": "4.9 kJ/mol, 48% of their mean size", "signs": "agree"}, "of_which_zero_point_kJ_mol": -12.3, "reaction_entropy_at_298_K_J_mol_K": -40.4, "ωB97M-V_reaction_free_energy_at_1_bar_kJ_mol": {"100 °C": 23.8, "200 °C": 29.0, "300 °C": 34.3, "400 °C": 39.6}, "paths": [{"whole_spin": "singlet", "tries": 184, "path": "The lowest found. A lower one may exist.", "stages": [{"saddle_between": "the reactants' complex and the products' complex, by descents on the potential, whose saddle is like this one", "imaginary_mode_cm-1": "189i", "enthalpy_over_the_free_reactants_at_298_K_kJ_mol": {"ωB97M-V": 18.0, "PW6B95-D3(BJ)": 20.6, "PBE0-D3(BJ)": 18.2, "r²SCAN-D4": 14.5, "range": "6.1 kJ/mol, 34% of their mean size", "signs": "agree"}, "of_which_zero_point_kJ_mol": -8.7, "entropy_at_298_K_J_mol_K": -197.0, "parting": ["Hf–Cl 2.95 Å, order 0.35", "H–O 1.47 Å, order 0.16"], "forming": ["Hf–O 2.05 Å, order 0.74", "H–Cl 1.38 Å, order 0.76"], "charge_on_the_first_reactants_atoms_e": 0.06, "structure_Å": "Hf 0.00 0.00 0.00; C -1.23 -1.50 -1.53; H -0.78 -2.47 -1.76; C -2.10 -1.23 -0.44; H -2.43 -1.95 0.31; C -2.42 0.15 -0.47; H -3.04 0.68 0.25; C -1.76 0.73 -1.58; H -1.77 1.78 -1.86; C -1.02 -0.29 -2.23; H -0.37 -0.15 -3.10; Cl -0.26 -0.57 2.28; Cl -0.73 2.62 1.15; Cl 1.76 -1.52 -0.45; O 1.05 1.63 -0.68; H 0.26 2.51 0.21; C 1.42 2.06 -1.93; C 2.31 1.31 -2.69; H 2.73 0.39 -2.28; C 2.66 1.76 -3.97; H 3.36 1.17 -4.57; C 2.13 2.94 -4.48; H 2.40 3.28 -5.48; C 1.24 3.69 -3.71; H 0.82 4.62 -4.09; C 0.88 3.25 -2.43; H 0.18 3.83 -1.82"}], "lowest_complexes_found": [{"what": "the reactants' complex", "enthalpy_over_the_free_reactants_at_298_K_kJ_mol": {"ωB97M-V": -39.3, "PW6B95-D3(BJ)": -35.6, "PBE0-D3(BJ)": -32.4, "r²SCAN-D4": -30.9, "range": "8.4 kJ/mol, 24% of their mean size", "signs": "agree"}, "entropy_at_298_K_J_mol_K": -190.0, "parting": ["Hf–Cl 2.44 Å, order 0.88", "H–O 0.97 Å, order 0.90"], "forming": ["Hf–O 2.40 Å, order 0.29", "H–Cl 2.24 Å, order 0.07"], "charge_on_the_first_reactants_atoms_e": -0.16}]}], "rates": {"°C": [100, 200, 300, 400], "log10_rate_constant_cm3_per_molecule_and_s": {"ωB97M-V": [-19.3, -18.8, -18.4, -18.1], "PW6B95-D3(BJ)": [-19.7, -19.0, -18.6, -18.3], "PBE0-D3(BJ)": [-19.4, -18.8, -18.4, -18.1], "r²SCAN-D4": [-18.9, -18.4, -18.0, -17.8], "range": [0.8, 0.6, 0.6, 0.5]}, "ωB97M-V_log10_chance_per_collision": [-9.8, -9.2, -8.9, -8.6], "ωB97M-V_limited_at_300_°C_by": "a saddle", "ωB97M-V_tunnelling_factor_at_the_highest_saddle": [1.0, 1.0, 1.0, 1.0]}, "run_times": ["search over shapes, conformers and spins, with the learned potential OrbMol-v2, 3 runs (2 to 14 atoms): 10 to 55 s each on 4 vCPUs (AMD EPYC).", "ωB97X-D3(BJ) relaxations and vibrations, and single points in four functionals, in PySCF (14 atoms): 1,043 s on 8 vCPUs (AMD EPYC).", "ωB97X-D3(BJ) relaxations and vibrations, and single points in four functionals, in PySCF, 2 runs (2 to 13 atoms): 8 to 454 s each on 4 vCPUs (AMD EPYC, Intel Xeon).", "search over shapes, conformers and spins, with the learned potential OrbMol-v2 (25 atoms): 167 s on 16 vCPUs (AMD EPYC).", "ωB97X-D3(BJ) relaxations and vibrations, and single points in four functionals, in PySCF (25 atoms): 5,355 s on 16 vCPUs (AMD EPYC).", "search for a reaction's path, with the learned potential OrbMol-v2, 2 runs (27 atoms): 950 to 1,077 s each on 16 vCPUs (AMD EPYC).", "ωB97X-D3(BJ) saddle search and vibrations, and single points in four functionals, in PySCF (27 atoms): 6,670 s on 16 vCPUs (AMD EPYC).", "ωB97X-D3(BJ) relaxation of a complex, its vibrations, and single points in four functionals, in PySCF (27 atoms): 5,789 s on 16 vCPUs (AMD EPYC)."]}